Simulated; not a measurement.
{"material": "Cmcm ScSi(001) on P2/c InNbO₄(010)", "family": "metals on semiconductors and insulators", "design": {"substrate": "InNbO4", "film": "ScSi", "fit": 1}, "method": "One abrupt interface between two stoichiometric slabs in vacuum, at 0 K, with the film strained to the substrate. Indices are on the axes of each space group's standard setting. Each crystal was relaxed beforehand in r²SCAN+rVV10 in VASP. The learned potential PET-MAD ranked its faces and endings, and with D3 chose the arrangement, and but for magnetic metals and some other magnets set the film's thinning and inner displacements and each slab's far face, which DFT holds as they are. r²SCAN+rVV10 in our DFT code (PAW, 480 eV, dipole correction) relaxed up to 6 Å on each side of the interface, and the same atoms of each slab alone, for up to three pairs of endings. The values are those of the pair with the highest work of separation less the cost of its two cuts, which is the potential's less what the bare slabs gain in DFT. Band edges are those of the unstrained bulk crystals in HSE06, plus any spin–orbit shift from r²SCAN in VASP, lined up by the atoms' potentials in each slab's middle, and followed to the interface along any field there.", "check_against_measurements": {"summary": "The barriers were compared with published measurements on 249 pairs, whatever face was measured and with a pair's two barriers related by its measured gap, and were 0.45 eV off for electrons and 0.53 for holes (root mean square), with the largest misses on wide gaps. Their differences between two substrates under one metal beat predicting none, though for electrons only narrowly without the gaps of over 5 eV, but those between two metals on one substrate didn't: they were 0.44 eV off against 0.38, though 70% of those measured at 0.2 eV or more had the right sign. The works were compared with those of 62 pairs, mostly from liquid drops on ceramics or glass and then raised by 28% (the median by which the solid metals' calculated surface energies exceed their liquids' measured surface tensions), and were 0.76 J/m² too high on average, most of all on nitrides, SiC and diamond, and their differences were worse than predicting none (1.04 against 0.54 J/m²). The dipole is unchecked. Where two metals' barriers were calculated to differ by 0.65 eV or more, the measured difference was typically a third of that, so a ranking of metals is the calculation's, and may not hold in real contacts. The 25 electron barriers that were calculated at 0.6 eV or less, with 1.5 eV or more for holes, were 0.5 eV too low on average. About a fifth of the library was added after this comparison: most of its magnets, ordered alloys and semimetals, every crystal of over 24 atoms, and those with Pr, Nd or a noble gas. Eleven electron barriers with those metals, seven of them Cr's, were then 0.77 eV off, or 0.43 without Cr on BN, which was 2.2 eV too low. Three more were stopped unfinished.", "properties": {"electron barrier": {"bar": "missed, with an error in a change of substrate of 0.63 eV, against a bar of 0.40 and 1.31 for predicting no change", "least_change_taken_as_resolved": "0.65 eV"}, "hole barrier": {"bar": "missed, with an error in a change of substrate of 0.80 eV, against a bar of 0.40 and 1.71 for predicting no change", "least_change_taken_as_resolved": "0.8 eV"}}, "failed": {"a barrier's change between two metals on one substrate": "an error of 0.44 eV, against a bar of 0.40 and 0.38 for predicting no change", "work of separation": "an error in a change of 1.04 J/m², against a bar of 0.45 and 0.54 for predicting no change"}}, "known_limit": "Against measurements of liquid metals on crystals with a gap, this method's works of separation did worse than predicting no change. They are those of ideal, clean faces, and can be many times the measured ones, above all on diamond, SiC and nitrides.", "warnings": ["Nothing tests how far the two crystals would react in time, or whether this interface could be grown. Other faces, endings or oxygen contents can give very different values."], "caution": "Some of these results are doubtful; see the notes after them.", "substrate": {"formula": "InNbO4", "space_group": "P2/c", "lattice_lengths_A": [4.849, 5.783, 5.146], "face": "(010)", "cells_in_the_ending": 1, "outer_planes_before_relaxing": "O₂, In at 0.4 Å, Nb at 1.2 Å, O₂ at 1.6 Å", "on_the_relaxed_bare_face": "each element's outermost atom lies at a depth of 0.0 Å for O, 0.6 Å for In and 1.1 Å for Nb", "hse06_gap_eV": 4.87, "r2scan_rvv10_gap_without_spin_orbit_coupling_eV": 3.82, "spin_orbit_coupling_included": true, "bare_ionisation_energy_eV": 8.01, "bare_electron_affinity_eV": 3.14}, "film": {"formula": "ScSi", "space_group": "Cmcm", "lattice_lengths_A": [3.986, 9.885, 3.663], "face": "(001)", "cells_in_the_ending": 1, "outer_planes_before_relaxing": "ScSi, ScSi at 1.8 Å", "on_the_relaxed_bare_face": "each element's outermost atom lies at a depth of 0.0 Å for Si and 0.1 Å for Sc", "note": "The lattice lengths are the unstrained crystal's, and the bare levels the strained film's.", "bare_work_function_eV": 3.61}, "fit": "4 cells of ScSi(001) on 3 of InNbO₄(010), with [1-10] along [001], in 74.9 Å² and 200 atoms; the film is strained by −1.0% and −4.0% in the plane and +1.8% along its normal", "values": {"electron_barrier_eV": 0.67, "hole_barrier_eV": 4.2, "work_of_separation_J_per_m2": 1.69, "shortest_distance_across_A": 1.78, "interface_dipole_eV": -0.2}, "standard_errors": {}, "definitions": {"electron_barrier_eV": "The substrate's conduction edge less the Fermi level.", "hole_barrier_eV": "The Fermi level less the substrate's valence edge.", "work_of_separation_J_per_m2": "The energy to part the interface into two relaxed slabs, with the film still strained.", "shortest_distance_across_A": "The shortest distance between an atom of the substrate and one of the film.", "interface_dipole_eV": "How far joining raises the film's levels against the substrate's, from where a common vacuum level puts them."}, "search": ["the learned potential PET-MAD, with D3's dispersion, relaxed 32 placings, and has a work of separation of 1.91 J/m² for this one", "InNbO₄ ends, before relaxing and in one cell of its face, in O₂, In at 0.4 Å, Nb at 1.2 Å, O₂ at 1.6 Å", "ScSi ends, before relaxing and in one cell of its face, in ScSi, ScSi at 1.8 Å"], "other_endings": [], "bonding": "shortest distance across 1.78 Å (Si–O, the film's atom first); contacts within 1.17 times their covalent radii and 0.7 Å of both atoms' shortest: Si–O 1.3 per nm² at 1.78 Å, Sc–O 9.4 per nm² at 2.06–2.33 Å, Si–In 2.7 per nm² at 2.60–2.74 Å", "structure": {"cell_A": [[0.092, 5.145, 0.0], [-14.548, 0.0, 0.0], [0.0, 0.0, 50.4]], "symbols": "O O In Nb O O O O Nb In O O O O In Nb O O O O Nb In O O O O In Nb O O O O Nb In O O O O In Nb O O O O Nb In O O O O In Nb O O O O Nb In O O O O In Nb O O O O Nb In O O O O In Nb O O O O Nb In O O O O In Nb O O O O Nb In O O O O In Nb O O O O Nb In O O O O In Nb O O O O Nb In O O O O In Nb O O O O Nb In O O O O In Nb O O O O Nb In O O Sc Si Sc Si Sc Si Sc Si Sc Si Sc Si Sc Si Sc Si Sc Si Sc Si Sc Si Sc Si Sc Si Sc Si Sc Si Sc Si Sc Si Sc Si Sc Si Sc Si Sc Si Sc Si Sc Si Sc Si Sc Si Sc Si Sc Si Sc Si", "substrate_atoms": 144, "positions_from_the_learned_potential_A": [[-8.4, 2.28, 7.67], [-6.11, 0.3, 7.67], [-4.78, 3.87, 8.26], [-7.26, 1.29, 8.76], [-8.25, 4.9, 9.33], [-6.17, 2.83, 9.33], [-6.21, 0.29, 10.47], [-8.29, 2.29, 10.47], [-7.2, 3.86, 10.96], [-4.83, 1.29, 11.71], [-5.96, 3.07, 12.11], [-8.45, 4.65, 12.11], [-8.49, 2.07, 13.45], [-6.01, 0.51, 13.45], [-4.78, 3.86, 13.82], [-7.25, 1.29, 14.63], [-8.23, 4.83, 15.07], [-6.18, 2.89, 15.07], [-6.22, 0.31, 16.25], [-8.28, 2.26, 16.25], [-7.2, 3.86, 16.69], [-4.83, 1.29, 17.5], [-5.96, 3.08, 17.87], [-8.45, 4.64, 17.87], [-8.49, 2.07, 19.23], [-6.01, 0.51, 19.23], [-4.78, 3.86, 19.61], [-7.25, 1.29, 20.41], [-8.23, 4.83, 20.86], [-6.18, 2.89, 20.86], [-6.22, 0.31, 22.03], [-8.28, 2.26, 22.03], [-7.2, 3.86, 22.48], [-4.83, 1.29, 23.29], [-5.96, 3.08, 23.66], [-8.45, 4.64, 23.66], [-8.48, 2.08, 25.01], [-5.99, 0.54, 25.06], [-4.79, 3.87, 25.33], [-7.23, 1.35, 26.18], [-8.29, 4.92, 26.68], [-6.18, 2.98, 26.66], [-6.29, 0.36, 27.9], [-8.31, 2.4, 27.72], [-7.2, 3.84, 28.3], [-4.75, 1.16, 29.1], [-5.83, 3.07, 29.36], [-8.12, 3.54, 30.36], [-3.55, 2.28, 7.67], [-1.26, 0.3, 7.67], [0.06, 3.87, 8.26], [-2.41, 1.29, 8.76], [-3.4, 4.9, 9.33], [-1.32, 2.83, 9.33], [-1.36, 0.29, 10.47], [-3.44, 2.29, 10.47], [-2.35, 3.86, 10.96], [-14.52, 1.29, 11.71], [-1.11, 3.07, 12.11], [-3.6, 4.65, 12.11], [-3.64, 2.07, 13.45], [-1.16, 0.51, 13.45], [0.07, 3.86, 13.82], [-2.4, 1.29, 14.63], [-3.38, 4.83, 15.07], [-1.33, 2.89, 15.07], [-1.37, 0.31, 16.25], [-3.43, 2.26, 16.25], [-2.36, 3.86, 16.69], [0.02, 1.29, 17.5], [-1.11, 3.08, 17.87], [-3.6, 4.64, 17.87], [-3.64, 2.07, 19.23], [-1.16, 0.51, 19.23], [0.07, 3.86, 19.61], [-2.4, 1.29, 20.41], [-3.38, 4.83, 20.86], [-1.33, 2.89, 20.86], [-1.37, 0.31, 22.03], [-3.43, 2.26, 22.03], [-2.36, 3.86, 22.48], [0.02, 1.29, 23.29], [-1.11, 3.08, 23.66], [-3.6, 4.64, 23.66], [-3.66, 2.07, 25.05], [-1.19, 0.47, 25.0], [-14.43, 3.85, 25.33], [-2.39, 1.26, 26.16], [-3.41, 4.82, 26.65], [-1.29, 2.86, 26.61], [-1.32, 0.33, 27.75], [-3.37, 2.18, 27.89], [-2.28, 3.83, 28.11], [-0.03, 1.33, 29.09], [-1.16, 3.33, 29.54], [-3.38, 4.58, 29.47], [-13.25, 2.28, 7.67], [-10.96, 0.3, 7.67], [-9.63, 3.87, 8.26], [-12.1, 1.29, 8.76], [-13.1, 4.9, 9.33], [-11.01, 2.83, 9.33], [-11.06, 0.29, 10.47], [-13.14, 2.29, 10.47], [-12.05, 3.86, 10.96], [-9.68, 1.29, 11.71], [-10.81, 3.07, 12.11], [-13.3, 4.65, 12.11], [-13.34, 2.07, 13.45], [-10.86, 0.51, 13.45], [-9.63, 3.86, 13.82], [-12.1, 1.29, 14.63], [-13.08, 4.83, 15.07], [-11.03, 2.89, 15.07], [-11.07, 0.31, 16.25], [-13.13, 2.26, 16.25], [-12.05, 3.86, 16.69], [-9.68, 1.29, 17.5], [-10.81, 3.08, 17.87], [-13.3, 4.64, 17.87], [-13.34, 2.07, 19.23], [-10.86, 0.51, 19.23], [-9.63, 3.86, 19.61], [-12.1, 1.29, 20.41], [-13.08, 4.83, 20.86], [-11.03, 2.89, 20.86], [-11.07, 0.31, 22.03], [-13.13, 2.26, 22.03], [-12.05, 3.86, 22.48], [-9.68, 1.29, 23.29], [-10.81, 3.08, 23.66], [-13.3, 4.64, 23.66], [-13.38, 2.02, 25.04], [-10.87, 0.5, 25.0], [-9.65, 3.86, 25.36], [-12.14, 1.21, 26.19], [-13.11, 4.78, 26.68], [-11.05, 2.84, 26.6], [-11.06, 0.19, 27.71], [-13.15, 2.24, 27.88], [-11.94, 3.74, 28.29], [-9.36, 0.83, 28.71], [-10.68, 2.84, 29.33], [-12.98, 4.77, 29.56], [-13.41, 0.37, 42.63], [-12.25, 2.85, 42.73], [-14.34, 2.9, 40.82], [-0.89, 0.27, 40.81], [-13.4, 0.35, 38.94], [-12.31, 2.99, 38.94], [-14.35, 2.91, 37.11], [-0.89, 0.27, 37.11], [-13.41, 0.32, 35.3], [-12.33, 2.96, 35.29], [-14.37, 2.83, 33.47], [-0.88, 0.18, 33.4], [-13.29, 0.24, 31.5], [-12.42, 2.8, 31.67], [-2.43, 4.23, 42.63], [-1.36, 1.56, 42.73], [-3.46, 1.61, 40.82], [-4.46, 4.13, 40.81], [-2.42, 4.21, 38.94], [-1.42, 1.7, 38.94], [-3.46, 1.62, 37.11], [-4.46, 4.13, 37.11], [-2.44, 4.19, 35.26], [-1.44, 1.67, 35.25], [-3.41, 1.67, 33.32], [-4.42, 4.2, 33.25], [-2.33, 4.17, 31.18], [-1.29, 1.5, 31.54], [-6.09, 2.94, 42.63], [-5.02, 0.27, 42.73], [-7.12, 0.32, 40.82], [-8.12, 2.84, 40.81], [-6.08, 2.92, 38.94], [-5.08, 0.42, 38.94], [-7.12, 0.33, 37.11], [-8.12, 2.84, 37.11], [-6.07, 2.98, 35.23], [-5.05, 0.45, 35.23], [-7.14, 0.47, 33.49], [-8.18, 3.0, 33.38], [-6.28, 3.17, 31.36], [-5.27, 0.61, 31.63], [-9.75, 1.65, 42.63], [-8.59, 4.13, 42.73], [-10.68, 4.18, 40.82], [-11.78, 1.56, 40.81], [-9.74, 1.64, 38.94], [-8.65, 4.28, 38.94], [-10.69, 4.19, 37.11], [-11.78, 1.56, 37.11], [-9.73, 1.67, 35.28], [-8.67, 4.32, 35.26], [-10.76, 4.17, 33.43], [-11.76, 1.53, 33.46], [-9.85, 2.17, 31.22], [-8.73, 4.63, 31.61]], "relaxed_positions_A": [[-8.4, 2.28, 7.67], [-6.11, 0.3, 7.67], [-4.78, 3.87, 8.26], [-7.26, 1.29, 8.76], [-8.25, 4.9, 9.33], [-6.17, 2.83, 9.33], [-6.21, 0.29, 10.47], [-8.29, 2.29, 10.47], [-7.2, 3.86, 10.96], [-4.83, 1.29, 11.71], [-5.96, 3.07, 12.11], [-8.45, 4.65, 12.11], [-8.49, 2.07, 13.45], [-6.01, 0.51, 13.45], [-4.78, 3.86, 13.82], [-7.25, 1.29, 14.63], [-8.23, 4.83, 15.07], [-6.18, 2.89, 15.07], [-6.22, 0.31, 16.25], [-8.28, 2.26, 16.25], [-7.2, 3.86, 16.69], [-4.83, 1.29, 17.5], [-5.96, 3.08, 17.87], [-8.45, 4.64, 17.87], [-8.49, 2.07, 19.23], [-6.01, 0.51, 19.23], [-4.78, 3.86, 19.61], [-7.25, 1.29, 20.41], [-8.23, 4.83, 20.86], [-6.18, 2.89, 20.86], [-6.22, 0.31, 22.03], [-8.28, 2.26, 22.03], [-7.2, 3.86, 22.48], [-4.83, 1.29, 23.29], [-5.96, 3.08, 23.66], [-8.45, 4.64, 23.66], [-8.48, 2.08, 25.01], [-5.99, 0.53, 25.04], [-4.79, 3.86, 25.37], [-7.24, 1.32, 26.2], [-8.27, 4.89, 26.68], [-6.18, 2.94, 26.67], [-6.3, 0.34, 27.9], [-8.31, 2.36, 27.74], [-7.2, 3.8, 28.32], [-4.74, 1.14, 29.14], [-5.81, 3.06, 29.37], [-8.13, 3.6, 30.34], [-3.55, 2.28, 7.67], [-1.26, 0.3, 7.67], [0.06, 3.87, 8.26], [-2.41, 1.29, 8.76], [-3.4, 4.9, 9.33], [-1.32, 2.83, 9.33], [-1.36, 0.29, 10.47], [-3.44, 2.29, 10.47], [-2.35, 3.86, 10.96], [-14.52, 1.29, 11.71], [-1.11, 3.07, 12.11], [-3.6, 4.65, 12.11], [-3.64, 2.07, 13.45], [-1.16, 0.51, 13.45], [0.07, 3.86, 13.82], [-2.4, 1.29, 14.63], [-3.38, 4.83, 15.07], [-1.33, 2.89, 15.07], [-1.37, 0.31, 16.25], [-3.43, 2.26, 16.25], [-2.36, 3.86, 16.69], [0.02, 1.29, 17.5], [-1.11, 3.08, 17.87], [-3.6, 4.64, 17.87], [-3.64, 2.07, 19.23], [-1.16, 0.51, 19.23], [0.07, 3.86, 19.61], [-2.4, 1.29, 20.41], [-3.38, 4.83, 20.86], [-1.33, 2.89, 20.86], [-1.37, 0.31, 22.03], [-3.43, 2.26, 22.03], [-2.36, 3.86, 22.48], [0.02, 1.29, 23.29], [-1.11, 3.08, 23.66], [-3.6, 4.64, 23.66], [-3.65, 2.07, 25.04], [-1.19, 0.46, 24.98], [-14.44, 3.85, 25.37], [-2.39, 1.26, 26.18], [-3.42, 4.83, 26.66], [-1.29, 2.85, 26.6], [-1.31, 0.32, 27.74], [-3.37, 2.17, 27.88], [-2.28, 3.82, 28.13], [-0.03, 1.32, 29.12], [-1.11, 3.32, 29.5], [-3.34, 4.56, 29.51], [-13.25, 2.28, 7.67], [-10.96, 0.3, 7.67], [-9.63, 3.87, 8.26], [-12.1, 1.29, 8.76], [-13.1, 4.9, 9.33], [-11.01, 2.83, 9.33], [-11.06, 0.29, 10.47], [-13.14, 2.29, 10.47], [-12.05, 3.86, 10.96], [-9.68, 1.29, 11.71], [-10.81, 3.07, 12.11], [-13.3, 4.65, 12.11], [-13.34, 2.07, 13.45], [-10.86, 0.51, 13.45], [-9.63, 3.86, 13.82], [-12.1, 1.29, 14.63], [-13.08, 4.83, 15.07], [-11.03, 2.89, 15.07], [-11.07, 0.31, 16.25], [-13.13, 2.26, 16.25], [-12.05, 3.86, 16.69], [-9.68, 1.29, 17.5], [-10.81, 3.08, 17.87], [-13.3, 4.64, 17.87], [-13.34, 2.07, 19.23], [-10.86, 0.51, 19.23], [-9.63, 3.86, 19.61], [-12.1, 1.29, 20.41], [-13.08, 4.83, 20.86], [-11.03, 2.89, 20.86], [-11.07, 0.31, 22.03], [-13.13, 2.26, 22.03], [-12.05, 3.86, 22.48], [-9.68, 1.29, 23.29], [-10.81, 3.08, 23.66], [-13.3, 4.64, 23.66], [-13.38, 2.03, 25.01], [-10.88, 0.49, 24.98], [-9.64, 3.86, 25.4], [-12.13, 1.22, 26.19], [-13.11, 4.8, 26.67], [-11.06, 2.83, 26.59], [-11.05, 0.2, 27.68], [-13.14, 2.23, 27.86], [-11.96, 3.76, 28.29], [-9.39, 0.81, 28.79], [-10.67, 2.93, 29.33], [-12.97, 4.79, 29.56], [-13.38, 0.4, 42.68], [-12.22, 2.88, 42.78], [-14.32, 2.93, 40.87], [-0.87, 0.3, 40.86], [-13.38, 0.38, 38.99], [-12.29, 3.02, 38.99], [-14.32, 2.94, 37.15], [-0.87, 0.3, 37.15], [-13.38, 0.37, 35.33], [-12.3, 3.01, 35.32], [-14.34, 2.86, 33.5], [-0.83, 0.2, 33.4], [-13.26, 0.25, 31.54], [-12.43, 2.8, 31.65], [-2.4, 4.26, 42.68], [-1.34, 1.59, 42.78], [-3.43, 1.64, 40.87], [-4.44, 4.16, 40.86], [-2.4, 4.24, 38.99], [-1.4, 1.74, 38.99], [-3.44, 1.65, 37.15], [-4.43, 4.16, 37.15], [-2.42, 4.24, 35.26], [-1.43, 1.74, 35.28], [-3.39, 1.69, 33.34], [-4.41, 4.21, 33.24], [-2.24, 4.16, 31.21], [-1.28, 1.53, 31.55], [-6.06, 2.97, 42.68], [-5.0, 0.31, 42.78], [-7.09, 0.35, 40.87], [-8.1, 2.87, 40.86], [-6.06, 2.95, 38.99], [-5.06, 0.45, 38.99], [-7.1, 0.36, 37.15], [-8.09, 2.88, 37.15], [-6.06, 3.03, 35.25], [-5.04, 0.5, 35.26], [-7.14, 0.52, 33.5], [-8.16, 3.05, 33.39], [-6.28, 3.22, 31.37], [-5.29, 0.65, 31.64], [-9.72, 1.68, 42.68], [-8.56, 4.17, 42.78], [-10.66, 4.21, 40.87], [-11.75, 1.59, 40.86], [-9.72, 1.67, 38.99], [-8.63, 4.31, 38.99], [-10.66, 4.22, 37.15], [-11.75, 1.59, 37.15], [-9.72, 1.73, 35.3], [-8.66, 4.38, 35.29], [-10.73, 4.22, 33.44], [-11.72, 1.58, 33.45], [-9.84, 2.27, 31.21], [-8.7, 4.77, 31.55]], "largest_force_eV_per_A": 0.056}, "notes_on_the_results": {"warnings": ["The joined cell has rearranged, moving an atom of O in InNbO₄ by 1.4 Å, and another search could end elsewhere.", "The crystals have begun to react or mix, and the values include that. These atoms have lost at least half of their shortest bonds to their own crystal, and are bonded to the other: 1 O of InNbO₄ (from In to Sc)."]}, "run_times": ["structure search with the learned potential PET-MAD and D3 (200 atoms): 377 s on 16 vCPUs (AMD EPYC).", "r²SCAN+rVV10 potentials and edges of a bulk crystal in our DFT code (12 atoms): 7 s on 16 vCPUs (AMD EPYC).", "HSE06 band edges of a bulk crystal in our DFT code (12 atoms): 10 s on 16 vCPUs (AMD EPYC).", "r²SCAN+rVV10 relaxation of a slab in our DFT code, 3 runs (56 to 200 atoms): 63 to 2,383 s each on 16 vCPUs (Intel Xeon).", "r²SCAN+rVV10 single point of a slab in our DFT code, 3 runs (56 to 200 atoms): 38 to 397 s each on 16 vCPUs (Intel Xeon)."]}